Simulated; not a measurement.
{"series": "Adsorption of the chlorosilanes on hydroxylated monoclinic ZrO₂(001), with 7.5 bridging OH per nm²", "what_changes": "the number of Cl", "about": "These values are gathered from the members' own records, and the series may have further members that aren't given here. A pair of members is compared in the methods that have both. The methods disagree on it if two put it in opposite orders, each by more than any stated margin, and it's otherwise too close to tell if one is within that margin. Signs are counted likewise. A percentage is null where the mean size is within the margin. Agreement between methods doesn't show that they're right.", "quantities": [{"quantity": "adsorption energy, in eV", "methods_and_checks": ["Plane-wave PAW DFT, with one adsorbate in a periodic slab's cell. A learned potential proposed the poses, r²SCAN+rVV10 relaxed the best, and the other functionals took its lowest structure, which they relaxed again on metals and left as it was elsewhere, so another form may be lower in them. Each value is for the lowest structure found in which the adsorbate stays whole, counted from the clean slab and the free adsorbate, and is negative for binding. A member that reacted in every start, or in effect in its lowest structure, is missing. Reactions weren't searched for and no barrier was calculated, so a member with no remark on a lower product may be only metastable too. Members can also differ in their cell, as each one's coverage shows, and unlike surfaces in their slab's thickness and in how fully they're ended."], "members": [{"member": "SiH4", "note": "0.9 per nm²; no bond to the surface; its class is unchecked against measurements", "r²SCAN+rVV10": -0.33, "rev-vdW-DF2": -0.26, "RPBE-D3": -0.33, "HSE06-D3": -0.4, "ωB97M-V": -0.36}, {"member": "SiH2Cl2", "note": "0.9 per nm²; Si bonded to the surface's O at 1.66 Å, hydrogen-bonded, with 1 Si–Cl bond much stretched; its class is unchecked against measurements; its own record has a doubt", "r²SCAN+rVV10": -1.92, "rev-vdW-DF2": -1.61, "RPBE-D3": -1.37, "HSE06-D3": -2.05, "ωB97M-V": -2.06}, {"member": "SiCl4", "note": "0.9 per nm²; Si bonded to the surface's O at 1.64 Å, hydrogen-bonded; its class is unchecked against measurements", "r²SCAN+rVV10": -1.65, "rev-vdW-DF2": -1.34, "RPBE-D3": -1.04, "HSE06-D3": -1.85, "ωB97M-V": -1.79}], "agreement": {"margin": 0.05, "all methods": {"on_each_member's_sign": {"agree": 3, "disagree": 0}, "on_each_pair's_order": {"agree": 3, "disagree": 0}}, "rev-vdW-DF2 against r²SCAN+rVV10": {"on_each_member's_sign": {"agree": 3, "disagree": 0}, "on_each_pair's_order": {"agree": 3, "disagree": 0}, "mean_difference": 0.23, "mean_absolute_difference_as_percent_of_the_mean_size": 17.7, "mean_absolute_difference_in_changes_between_members_as_percent_of_their_mean_size": 15.1}, "RPBE-D3 against r²SCAN+rVV10": {"on_each_member's_sign": {"agree": 3, "disagree": 0}, "on_each_pair's_order": {"agree": 3, "disagree": 0}, "mean_difference": 0.387, "mean_absolute_difference_as_percent_of_the_mean_size": 29.7, "mean_absolute_difference_in_changes_between_members_as_percent_of_their_mean_size": 38.4}, "HSE06-D3 against r²SCAN+rVV10": {"on_each_member's_sign": {"agree": 3, "disagree": 0}, "on_each_pair's_order": {"agree": 3, "disagree": 0}, "mean_difference": -0.133, "mean_absolute_difference_as_percent_of_the_mean_size": 10.3, "mean_absolute_difference_in_changes_between_members_as_percent_of_their_mean_size": 8.2}, "ωB97M-V against r²SCAN+rVV10": {"on_each_member's_sign": {"agree": 3, "disagree": 0}, "on_each_pair's_order": {"agree": 3, "disagree": 0}, "mean_difference": -0.103, "mean_absolute_difference_as_percent_of_the_mean_size": 7.9, "mean_absolute_difference_in_changes_between_members_as_percent_of_their_mean_size": 6.9}}}]}